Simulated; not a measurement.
{"property": "segregation of a dopant, solute or vacancy to a planar fault", "host": "GaP", "host_structure": "zinc-blende", "fault": "intrinsic stacking fault on (1 1 1)", "guest": "Sc on a site of Ga, neutral", "series": ["Guests on sites of Ga at the intrinsic stacking fault on (1 1 1) in zinc-blende GaP"], "definition": "A segregation energy is that of the cell with the guest at a site, less that with it at the reference, 12.2 Å from the fault's middle. A negative one means that the fault binds the guest. The record is for this charge alone, which needn't be the stable one.", "method": "r²SCAN in VASP 6.6.1, with plane waves and PAW, in a fixed periodic cell of 192 sites, in which the faults lie 25 Å apart and the guest 13.4 Å from its images. The learned potential PET-MAD, which knows no charge, relaxed 24 starts, with the guest or its neighbours pushed off each site. r²SCAN relaxed every atom, from each ideal site, shaken and without symmetry. It took the PAW files P, Ga and Sc_sv, and our own optimiser moved the atoms. Any Bader charges are critic2's, on VASP's grid, and any moments are within the PAW spheres. The plane waves had a cutoff of 350 eV, with Gaussian smearing of 0.01 eV, and energies are taken to zero width. The k-mesh was 2×2×1, shifted off Γ. Each final structure was run with and without spin, unless it had closed shells and a gap of over 0.4 eV, and the lower state kept. HSE06 and PBEsol repeated the main sites as single points on r²SCAN's structures, at 350 and 350 eV. The structures were scaled by 1.001 for PBEsol, which brings the pure host to that functional's own volume. HSE06 began from r²SCAN's spin, at the one k-point (¼, ¼, ¼) and with a coarser grid for the orbitals, and its energies add r²SCAN's change from those to its own mesh and grid. There is no spin–orbit coupling, and no vibration or temperature. Neighbours are listed out to 2.89 Å, or to 1.22 times the nearest one's distance if that is more. The clean fault's and the perfect crystal's values are from smaller cells, with their own meshes and cutoffs.", "known_errors": "No segregation energy has been checked against a measurement. Wider or longer cells moved ten guests' energies by 0.003 eV (3%) on average, and at most by 0.019. A search with about three times the starts, and harder shakes, changed one of 32 cases drawn at random by over 0.01 eV: an interstitial H, by 0.08. None of those guests had a lone pair. Any checks and tests that are quoted were made in another program, our DFT code, on like cells. On 33 cases in semiconductors, the two programs' segregation energies differed on average by 0.005 eV (2%) in r²SCAN and 0.004 (2%) in HSE06, and at most by 0.04 of 1.5 eV.", "segregation_energy_on_the_site_nearest_the_fault's_middle_eV": {"r2SCAN": -0.115, "HSE06": -0.105, "PBEsol": -0.106}, "agreement": "The methods agree on the sign. They span 0.01, or 9% of their mean size.", "sites": [{"height_ang": 0.4, "segregation_energy_eV": {"r2SCAN": -0.115, "HSE06": -0.105, "PBEsol": -0.106}, "r2SCAN": {"without_the_guest": {"stacking": "hexagonal", "neighbours_ang": "3 P at 2.369, 1 P at 2.377"}, "neighbours_ang": "3 P at 2.520, 1 P at 2.531", "move_off_the_site_ang": 0.05, "bader_charge_e": 1.7, "gap_on_a_mesh_that_misses_the_band_edges_eV": 2.0}}, {"height_ang": -2.78, "segregation_energy_eV": {"r2SCAN": -0.053, "HSE06": -0.049, "PBEsol": -0.054}, "r2SCAN": {"without_the_guest": {"stacking": "hexagonal", "neighbours_ang": "3 P at 2.369, 1 P at 2.377"}, "neighbours_ang": "1 P at 2.511, 3 P at 2.517", "move_off_the_site_ang": 0.01, "bader_charge_e": 1.7, "gap_on_a_mesh_that_misses_the_band_edges_eV": 2.04}}, {"height_ang": 3.57, "segregation_energy_eV": {"r2SCAN": -0.07}, "r2SCAN": {"without_the_guest": {"stacking": "cubic", "neighbours_ang": "4 P at 2.368"}, "neighbours_ang": "3 P at 2.517, 1 P at 2.535", "move_off_the_site_ang": 0.07, "bader_charge_e": 1.7, "gap_on_a_mesh_that_misses_the_band_edges_eV": 1.97}}, {"height_ang": -5.94, "segregation_energy_eV": {"r2SCAN": 0.001}, "r2SCAN": {"without_the_guest": {"stacking": "cubic", "neighbours_ang": "4 P at 2.367"}, "neighbours_ang": "4 P at 2.514", "move_off_the_site_ang": 0.0, "bader_charge_e": 1.7, "gap_on_a_mesh_that_misses_the_band_edges_eV": 2.04}}, {"height_ang": 9.88, "segregation_energy_eV": {"r2SCAN": -0.001}, "r2SCAN": {"without_the_guest": {"stacking": "cubic", "neighbours_ang": "4 P at 2.367"}, "neighbours_ang": "4 P at 2.515", "move_off_the_site_ang": 0.01, "bader_charge_e": 1.7, "gap_on_a_mesh_that_misses_the_band_edges_eV": 2.02}}, {"height_ang": -12.25, "role": "the reference", "stands_at_eV": 0.0, "r2SCAN": {"without_the_guest": {"stacking": "cubic", "neighbours_ang": "4 P at 2.367"}, "neighbours_ang": "4 P at 2.515", "move_off_the_site_ang": 0.01, "bader_charge_e": 1.7, "gap_on_a_mesh_that_misses_the_band_edges_eV": 2.03}}], "change_in_the_fault's_energy_for_each_percent_of_those_sites_mJ_per_m2": {"about": "It's an estimate for dilute guests spread at random, with no segregation. One part sums the energies on the 4 atomic planes of Ga nearest the fault, and is uncertain by about 0.2, from the reference alone. The other is from the fault's own stress, as each per cent changes the lattice by +0.093%, taken as alike along all axes.", "r2SCAN": -2.2, "its_parts": {"from_the_sites": -2.9, "from_the_lattice": 0.7}}, "relaxation_volume_at_the_reference_from_the_cell's_pressure_r2SCAN_ang3": 11.4, "clean_fault_r2SCAN": {"energy_mJ_per_m2": 45.1, "expansion_along_the_normal_ang": 0.031, "volume_for_each_site_ang3": 20.44}, "perfect_crystal_r2SCAN": {"space_group": "F-43m (216)", "unstrained_cell_to_which_the_indices_refer": {"a_ang": 5.466, "b_ang": 5.466, "c_ang": 5.466, "alpha": 90.0, "beta": 90.0, "gamma": 90.0}, "bulk_modulus_at_fixed_shape_and_sites_GPa": 91, "unstrained_gap_on_its_own_denser_mesh_eV": 1.9}, "structures_r2SCAN": {"about": "The atoms are those nearest the guest, in Å from it, with z along the fault's normal.", "cell_ang": [[11.596, -6.695, 0.0], [0.0, 13.39, 0.0], [0.0, 0.0, 25.28]], "at_a_height_of_0.4_ang": ["Sc 0.000 0.000 0.000", "P 0.000 2.390 -0.797", "P -2.071 -1.195 -0.795", "P 2.070 -1.195 -0.797", "P 0.001 0.000 2.531", "Ga -1.963 -1.134 -3.153", "Ga 0.001 2.270 -3.154", "Ga 1.966 -1.134 -3.155", "P 0.001 0.001 -3.892", "Ga 1.953 3.391 0.053", "Ga -1.959 -3.387 0.054", "Ga 3.914 -0.004 0.053", "Ga 1.962 -3.387 0.054", "Ga -3.914 -0.003 0.054", "Ga -1.952 3.392 0.054", "Ga -1.945 -1.124 3.250", "Ga 0.002 2.248 3.250", "Ga 1.948 -1.124 3.250"], "at_the_reference": ["Sc 0.000 0.000 0.000", "P 2.050 1.184 -0.846", "P -0.001 -2.367 -0.847", "P -2.051 1.184 -0.847", "P -0.001 0.001 2.517", "Ga 1.955 3.382 -0.007", "Ga 3.906 0.005 -0.007", "Ga -1.951 -3.384 -0.007", "Ga 1.949 -3.384 -0.007", "Ga -3.907 0.004 -0.007", "Ga -1.957 3.381 -0.007", "Ga 1.952 -1.127 3.193", "Ga -1.955 -1.127 3.194", "Ga -0.001 2.257 3.194", "Ga 0.000 -2.261 -3.199", "Ga 1.958 1.131 -3.199", "Ga -1.958 1.130 -3.200"]}, "run_times": ["r²SCAN relaxation of the perfect crystal, in VASP (2 atoms): 101 s on 16 vCPUs (AMD EPYC).", "r²SCAN relaxation of a fault, with single points of it and of the perfect crystal, in VASP (16 atoms): 379 s on 32 vCPUs (AMD EPYC).", "a search of a guest's sites and forms on the learned potential PET-MAD (192 atoms): 122 s on 16 vCPUs (AMD EPYC).", "r²SCAN runs of the wide cell without a guest, in VASP, 2 runs (192 atoms): 681 to 2,044 s each on 32 vCPUs (AMD EPYC).", "r²SCAN relaxation and single point of a guest at one site, in VASP, 6 runs (192 atoms): 945 to 1,954 s each on 32 vCPUs (AMD EPYC, Intel Xeon).", "HSE06 single points on r²SCAN's structures, in VASP, 3 runs (192 atoms): 1,337 to 2,696 s each on 32 vCPUs (AMD EPYC).", "PBEsol search for the perfect crystal's volume, in VASP (2 atoms): 11 s on 16 vCPUs (AMD EPYC).", "PBEsol single points on r²SCAN's structures, in VASP, 3 runs (192 atoms): 205 to 305 s each on 32 vCPUs (AMD EPYC, Intel Xeon)."]}